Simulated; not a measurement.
{"material": "Fm-3m ZrN(100) on P4/nmm LaCuOS(001)", "family": "metals on semiconductors and insulators", "design": {"substrate": "LaCuOS", "film": "ZrN", "fit": 1}, "method": "One abrupt interface between two stoichiometric slabs in vacuum, at 0 K, with the film strained to the substrate. Indices are on the axes of each space group's standard setting. Each crystal was relaxed beforehand in r²SCAN+rVV10 in VASP. The learned potential PET-MAD ranked its faces and endings, and with D3 chose the arrangement, and but for magnetic metals and some other magnets set the film's thinning and inner displacements and each slab's far face, which DFT holds as they are. r²SCAN+rVV10 in our DFT code (PAW, 480 eV, dipole correction) relaxed up to 6 Å on each side of the interface, and the same atoms of each slab alone, for up to three pairs of endings. The values are those of the pair with the highest work of separation less the cost of its two cuts, which is the potential's less what the bare slabs gain in DFT. Band edges are those of the unstrained bulk crystals in HSE06, plus any spin–orbit shift from r²SCAN in VASP, lined up by the atoms' potentials in each slab's middle, and followed to the interface along any field there.", "check_against_measurements": {"summary": "The barriers were compared with published measurements on 249 pairs, whatever face was measured and with a pair's two barriers related by its measured gap, and were 0.45 eV off for electrons and 0.53 for holes (root mean square), with the largest misses on wide gaps. Their differences between two substrates under one metal beat predicting none, though for electrons only narrowly without the gaps of over 5 eV, but those between two metals on one substrate didn't: they were 0.44 eV off against 0.38, though 70% of those measured at 0.2 eV or more had the right sign. The works were compared with those of 62 pairs, mostly from liquid drops on ceramics or glass and then raised by 28% (the median by which the solid metals' calculated surface energies exceed their liquids' measured surface tensions), and were 0.76 J/m² too high on average, most of all on nitrides, SiC and diamond, and their differences were worse than predicting none (1.04 against 0.54 J/m²). The dipole is unchecked. Where two metals' barriers were calculated to differ by 0.65 eV or more, the measured difference was typically a third of that, so a ranking of metals is the calculation's, and may not hold in real contacts. The 25 electron barriers that were calculated at 0.6 eV or less, with 1.5 eV or more for holes, were 0.5 eV too low on average. About a fifth of the library was added after this comparison: most of its magnets, ordered alloys and semimetals, every crystal of over 24 atoms, and those with Pr, Nd or a noble gas. Eleven electron barriers with those metals, seven of them Cr's, were then 0.77 eV off, or 0.43 without Cr on BN, which was 2.2 eV too low. Three more were stopped unfinished.", "properties": {"electron barrier": {"bar": "missed, with an error in a change of substrate of 0.63 eV, against a bar of 0.40 and 1.31 for predicting no change", "least_change_taken_as_resolved": "0.65 eV"}, "hole barrier": {"bar": "missed, with an error in a change of substrate of 0.80 eV, against a bar of 0.40 and 1.71 for predicting no change", "least_change_taken_as_resolved": "0.8 eV"}}, "failed": {"a barrier's change between two metals on one substrate": "an error of 0.44 eV, against a bar of 0.40 and 0.38 for predicting no change", "work of separation": "an error in a change of 1.04 J/m², against a bar of 0.45 and 0.54 for predicting no change"}}, "known_limit": "Against measurements of liquid metals on crystals with a gap, this method's works of separation did worse than predicting no change. They are those of ideal, clean faces, and can be many times the measured ones, above all on diamond, SiC and nitrides.", "warnings": ["Nothing tests how far the two crystals would react in time, or whether this interface could be grown. Other faces, endings or oxygen contents can give very different values."], "caution": "Some of these results are doubtful; see the notes after them.", "substrate": {"formula": "LaCuOS", "space_group": "P4/nmm", "lattice_lengths_A": [3.965, 3.965, 8.464], "face": "(001)", "cells_in_the_ending": 1, "outer_planes_before_relaxing": "Cu, S at 1.3 Å, La at 3.0 Å (the cut goes through a plane of Cu₂, and leaves it partly filled, with Cu)", "on_the_relaxed_bare_face": "each element's outermost atom lies at a depth of 0.0 Å for Cu, 0.1 Å for S, 2.6 Å for La and 3.9 Å for O", "hse06_gap_eV": 2.86, "r2scan_rvv10_gap_without_spin_orbit_coupling_eV": 1.91, "spin_orbit_coupling_included": true, "bare_ionisation_energy_eV": 5.42, "bare_electron_affinity_eV": 2.56}, "film": {"formula": "ZrN", "space_group": "Fm-3m", "lattice_lengths_A": [4.58, 4.58, 4.58], "face": "(100)", "cells_in_the_ending": 1, "outer_planes_before_relaxing": "ZrN, ZrN at 2.3 Å", "on_the_relaxed_bare_face": "each element's outermost atom lies at a depth of 0.0 Å for N and 0.2 Å for Zr", "note": "The lattice lengths are the unstrained crystal's, and the bare levels the strained film's.", "bare_work_function_eV": 2.07}, "fit": "8 cells of ZrN(100) on 5 of LaCuOS(001), with [010] along [120], in 78.6 Å² and 216 atoms; the film is strained by −3.2% and −3.2% in the plane and +1.1% along its normal", "values": {"electron_barrier_eV": 0.96, "hole_barrier_eV": 1.89, "work_of_separation_J_per_m2": 1.79, "shortest_distance_across_A": 2.04, "interface_dipole_eV": -1.45}, "standard_errors": {}, "definitions": {"electron_barrier_eV": "The substrate's conduction edge less the Fermi level.", "hole_barrier_eV": "The Fermi level less the substrate's valence edge.", "work_of_separation_J_per_m2": "The energy to part the interface into two relaxed slabs, with the film still strained.", "shortest_distance_across_A": "The shortest distance between an atom of the substrate and one of the film.", "interface_dipole_eV": "How far joining raises the film's levels against the substrate's, from where a common vacuum level puts them."}, "search": ["the learned potential PET-MAD, with D3's dispersion, relaxed 32 placings, and has a work of separation of 1.76 J/m² for this one", "LaCuOS ends, before relaxing and in one cell of its face, in Cu, S at 1.3 Å, La at 3.0 Å (the cut goes through a plane of Cu₂, and leaves it partly filled, with Cu)", "ZrN ends, before relaxing and in one cell of its face, in ZrN, ZrN at 2.3 Å"], "other_endings": [], "bonding": "shortest distance across 2.04 Å (N–Cu, the film's atom first); contacts within 1.17 times their covalent radii and 0.7 Å of both atoms' shortest: N–Cu 5.1 per nm² at 2.04–2.32 Å, Zr–S 6.4 per nm² at 2.62–2.95 Å, Zr–Cu 6.4 per nm² at 2.69–2.87 Å", "structure": {"cell_A": [[3.965, 7.929, 0.0], [-7.929, 3.965, 0.0], [0.0, 0.0, 51.84]], "symbols": "Cu S La O O La S Cu Cu S La O O La S Cu Cu S La O O La S Cu Cu S La O O La S Cu Cu S La O O La S Cu Cu S La O O La S Cu Cu S La O O La S Cu Cu S La O O La S Cu Cu S La O O La S Cu Cu S La O O La S Cu Cu S La O O La S Cu Cu S La O O La S Cu Cu S La O O La S Cu Cu S La O O La S Cu Cu S La O O La S Cu Zr N Zr N Zr N Zr N Zr N Zr N Zr N Zr N Zr N Zr N Zr N Zr N Zr N Zr N Zr N Zr N Zr N Zr N Zr N Zr N Zr N Zr N Zr N Zr N Zr N Zr N Zr N Zr N Zr N Zr N Zr N Zr N Zr N Zr N Zr N Zr N Zr N Zr N Zr N Zr N Zr N Zr N Zr N Zr N Zr N Zr N Zr N Zr N", "substrate_atoms": 120, "positions_from_the_learned_potential_A": [[-3.97, 3.95, 6.75], [-3.96, 5.94, 7.53], [-1.98, 3.97, 9.28], [-3.96, 3.96, 10.52], [-1.98, 5.95, 10.54], [-3.96, 5.95, 11.8], [-1.98, 3.96, 13.39], [-3.96, 3.96, 14.74], [-1.98, 5.95, 14.74], [-3.96, 5.95, 16.09], [-1.98, 3.96, 17.71], [-3.96, 3.96, 18.97], [-1.98, 5.95, 18.97], [-3.96, 5.95, 20.24], [-1.98, 3.96, 21.86], [-3.96, 3.96, 23.21], [-1.98, 5.95, 23.21], [-3.96, 5.95, 24.55], [-1.93, 3.99, 26.12], [-3.96, 4.01, 27.31], [-1.96, 5.95, 27.5], [-3.99, 5.89, 28.65], [-2.26, 3.2, 30.73], [-2.74, 7.25, 31.24], [-3.97, 7.92, 6.75], [-3.96, 9.9, 7.53], [-1.98, 7.93, 9.28], [-3.96, 7.93, 10.52], [-1.98, 9.91, 10.54], [-3.96, 9.91, 11.8], [-1.98, 7.93, 13.39], [-3.96, 7.93, 14.74], [-1.98, 9.91, 14.74], [-3.96, 9.91, 16.09], [-1.98, 7.93, 17.71], [-3.96, 7.93, 18.97], [-1.98, 9.91, 18.97], [-3.96, 9.91, 20.24], [-1.98, 7.93, 21.86], [-3.96, 7.93, 23.21], [-1.98, 9.91, 23.21], [-3.96, 9.91, 24.55], [-1.98, 7.9, 26.15], [-3.96, 7.9, 27.45], [-1.98, 9.92, 27.33], [-3.93, 9.91, 28.6], [-1.37, 8.82, 30.71], [-2.99, 10.32, 31.46], [3.96, 7.92, 6.75], [0.0, 1.97, 7.53], [-5.94, 3.97, 9.28], [-7.93, 3.96, 10.52], [-5.95, 5.95, 10.54], [0.0, 1.98, 11.8], [-5.95, 3.96, 13.39], [0.0, 0.0, 14.74], [-5.95, 5.95, 14.74], [0.0, 1.98, 16.09], [-5.95, 3.96, 17.71], [0.0, 0.0, 18.97], [-5.95, 5.95, 18.97], [0.0, 1.98, 20.24], [-5.95, 3.96, 21.86], [0.0, 0.0, 23.21], [-5.95, 5.95, 23.21], [0.0, 1.98, 24.55], [-5.98, 4.0, 26.09], [3.96, 7.92, 27.4], [-5.99, 5.94, 27.46], [-0.06, 1.94, 28.75], [-5.98, 4.38, 30.61], [-5.0, 6.52, 31.42], [-0.01, 3.95, 6.75], [0.0, 5.94, 7.53], [-5.94, 7.93, 9.28], [0.0, 3.96, 10.52], [1.98, 5.95, 10.54], [0.0, 5.95, 11.8], [1.98, 3.96, 13.39], [0.0, 3.96, 14.74], [1.98, 5.95, 14.74], [0.0, 5.95, 16.09], [1.98, 3.96, 17.71], [0.0, 3.96, 18.97], [1.98, 5.95, 18.97], [0.0, 5.95, 20.24], [1.98, 3.96, 21.86], [0.0, 3.96, 23.21], [1.98, 5.95, 23.21], [0.0, 5.95, 24.55], [1.95, 3.94, 26.19], [-0.02, 3.98, 27.5], [1.97, 5.92, 27.45], [0.02, 5.96, 28.74], [1.2, 3.87, 30.64], [2.57, 5.51, 31.27], [-0.01, 7.92, 6.75], [0.0, 9.9, 7.53], [1.98, 7.93, 9.28], [0.0, 7.93, 10.52], [-1.98, 1.98, 10.54], [-3.96, 1.98, 11.8], [1.98, 7.93, 13.39], [0.0, 7.93, 14.74], [-1.98, 1.98, 14.74], [-3.96, 1.98, 16.09], [1.98, 7.93, 17.71], [0.0, 7.93, 18.97], [-1.98, 1.98, 18.97], [-3.96, 1.98, 20.24], [1.98, 7.93, 21.86], [0.0, 7.93, 23.21], [-1.98, 1.98, 23.21], [-3.96, 1.98, 24.55], [1.98, 7.9, 26.13], [0.01, 7.91, 27.43], [-1.95, 1.98, 27.34], [-3.93, 2.06, 28.52], [2.19, 7.58, 30.4], [0.82, 9.05, 31.3], [-2.09, 7.54, 44.86], [-1.1, 9.52, 45.09], [-4.07, 8.53, 42.64], [-2.09, 7.54, 42.68], [-2.09, 7.54, 40.35], [-3.08, 5.56, 40.35], [-4.07, 8.53, 38.03], [-2.09, 7.54, 38.03], [-2.09, 7.53, 35.76], [-4.07, 8.53, 35.67], [-4.05, 8.49, 33.43], [-2.07, 7.53, 33.5], [-4.07, 3.58, 44.86], [-3.08, 5.56, 45.09], [-6.05, 4.56, 42.64], [-4.07, 3.57, 42.68], [-4.07, 3.57, 40.35], [-1.1, 9.52, 40.35], [-6.05, 4.57, 38.03], [-4.07, 3.57, 38.03], [-4.07, 3.58, 35.74], [-6.06, 4.56, 35.64], [-6.05, 4.55, 33.26], [-4.09, 3.57, 33.48], [-1.1, 4.57, 44.86], [-0.1, 6.55, 45.09], [-3.08, 5.56, 42.64], [-1.1, 4.56, 42.68], [-1.1, 4.57, 40.35], [-2.09, 2.58, 40.35], [-3.08, 5.56, 38.03], [-1.1, 4.57, 38.03], [-1.1, 4.55, 35.75], [-3.09, 5.56, 35.64], [-3.07, 5.53, 33.33], [-1.08, 4.58, 33.44], [1.88, 5.56, 44.86], [2.87, 7.54, 45.09], [-0.11, 6.55, 42.64], [1.88, 5.56, 42.68], [1.88, 5.56, 40.35], [0.89, 3.57, 40.35], [-0.11, 6.55, 38.03], [1.88, 5.56, 38.03], [1.88, 5.56, 35.73], [-0.1, 6.55, 35.68], [-0.12, 6.55, 33.5], [1.87, 5.57, 33.44], [0.89, 8.53, 44.86], [-2.09, 2.58, 45.09], [-1.1, 9.52, 42.64], [0.89, 8.53, 42.68], [0.89, 8.53, 40.35], [-0.11, 6.55, 40.35], [-1.1, 9.52, 38.03], [0.89, 8.53, 38.03], [0.91, 8.54, 35.74], [-1.09, 9.52, 35.67], [-1.07, 9.5, 33.41], [0.91, 8.54, 33.4], [-0.11, 1.59, 44.86], [0.89, 3.58, 45.09], [-2.09, 2.58, 42.64], [-0.11, 1.59, 42.68], [-0.11, 1.59, 40.35], [2.87, 7.54, 40.35], [-2.09, 2.58, 38.03], [-0.11, 1.59, 38.03], [-0.11, 1.59, 35.71], [-2.09, 2.59, 35.65], [-2.07, 2.64, 33.29], [-0.11, 1.59, 33.37], [-5.06, 6.55, 44.86], [-4.07, 8.53, 45.09], [0.88, 3.57, 42.64], [-5.06, 6.55, 42.68], [-5.06, 6.55, 40.35], [-6.05, 4.57, 40.35], [0.89, 3.57, 38.03], [-5.06, 6.55, 38.03], [-5.08, 6.53, 35.75], [0.89, 3.58, 35.64], [0.86, 3.59, 33.28], [-5.11, 6.53, 33.51], [-3.08, 10.51, 44.86], [-6.05, 4.57, 45.09], [2.87, 7.54, 42.64], [-3.08, 10.51, 42.68], [-3.08, 10.51, 40.35], [-4.07, 8.53, 40.35], [2.87, 7.54, 38.03], [-3.08, 10.51, 38.03], [-3.08, 10.53, 35.75], [2.87, 7.54, 35.6], [2.86, 7.54, 33.16], [-3.06, 10.52, 33.5]], "relaxed_positions_A": [[-3.97, 3.95, 6.75], [-3.96, 5.94, 7.53], [-1.98, 3.97, 9.28], [-3.96, 3.96, 10.52], [-1.98, 5.95, 10.54], [-3.96, 5.95, 11.8], [-1.98, 3.96, 13.39], [-3.96, 3.96, 14.74], [-1.98, 5.95, 14.74], [-3.96, 5.95, 16.09], [-1.98, 3.96, 17.71], [-3.96, 3.96, 18.97], [-1.98, 5.95, 18.97], [-3.96, 5.95, 20.24], [-1.98, 3.96, 21.86], [-3.96, 3.96, 23.21], [-1.98, 5.95, 23.21], [-3.96, 5.95, 24.55], [-1.92, 3.98, 26.16], [-3.95, 3.99, 27.34], [-1.96, 5.94, 27.53], [-3.99, 5.87, 28.71], [-2.3, 3.2, 30.78], [-2.73, 7.26, 31.25], [-3.97, 7.92, 6.75], [-3.96, 9.9, 7.53], [-1.98, 7.93, 9.28], [-3.96, 7.93, 10.52], [-1.98, 9.91, 10.54], [-3.96, 9.91, 11.8], [-1.98, 7.93, 13.39], [-3.96, 7.93, 14.74], [-1.98, 9.91, 14.74], [-3.96, 9.91, 16.09], [-1.98, 7.93, 17.71], [-3.96, 7.93, 18.97], [-1.98, 9.91, 18.97], [-3.96, 9.91, 20.24], [-1.98, 7.93, 21.86], [-3.96, 7.93, 23.21], [-1.98, 9.91, 23.21], [-3.96, 9.91, 24.55], [-1.99, 7.89, 26.18], [-3.96, 7.89, 27.51], [-1.98, 9.92, 27.36], [-3.92, 9.92, 28.67], [-1.39, 8.87, 30.76], [-3.03, 10.31, 31.54], [3.96, 7.92, 6.75], [0.0, 1.97, 7.53], [-5.94, 3.97, 9.28], [-7.93, 3.96, 10.52], [-5.95, 5.95, 10.54], [0.0, 1.98, 11.8], [-5.95, 3.96, 13.39], [0.0, 0.0, 14.74], [-5.95, 5.95, 14.74], [0.0, 1.98, 16.09], [-5.95, 3.96, 17.71], [0.0, 0.0, 18.97], [-5.95, 5.95, 18.97], [0.0, 1.98, 20.24], [-5.95, 3.96, 21.86], [0.0, 0.0, 23.21], [-5.95, 5.95, 23.21], [0.0, 1.98, 24.55], [-5.97, 3.99, 26.13], [3.97, 7.92, 27.43], [-5.98, 5.93, 27.49], [-0.06, 1.94, 28.81], [-6.03, 4.38, 30.66], [-4.99, 6.56, 31.47], [-0.01, 3.95, 6.75], [0.0, 5.94, 7.53], [-5.94, 7.93, 9.28], [0.0, 3.96, 10.52], [1.98, 5.95, 10.54], [0.0, 5.95, 11.8], [1.98, 3.96, 13.39], [0.0, 3.96, 14.74], [1.98, 5.95, 14.74], [0.0, 5.95, 16.09], [1.98, 3.96, 17.71], [0.0, 3.96, 18.97], [1.98, 5.95, 18.97], [0.0, 5.95, 20.24], [1.98, 3.96, 21.86], [0.0, 3.96, 23.21], [1.98, 5.95, 23.21], [0.0, 5.95, 24.55], [1.96, 3.93, 26.23], [-0.01, 3.97, 27.52], [1.98, 5.91, 27.46], [0.04, 5.96, 28.77], [1.19, 3.9, 30.69], [2.58, 5.54, 31.29], [-0.01, 7.92, 6.75], [0.0, 9.9, 7.53], [1.98, 7.93, 9.28], [0.0, 7.93, 10.52], [-1.98, 1.98, 10.54], [-3.96, 1.98, 11.8], [1.98, 7.93, 13.39], [0.0, 7.93, 14.74], [-1.98, 1.98, 14.74], [-3.96, 1.98, 16.09], [1.98, 7.93, 17.71], [0.0, 7.93, 18.97], [-1.98, 1.98, 18.97], [-3.96, 1.98, 20.24], [1.98, 7.93, 21.86], [0.0, 7.93, 23.21], [-1.98, 1.98, 23.21], [-3.96, 1.98, 24.55], [1.99, 7.9, 26.16], [0.0, 7.9, 27.42], [-1.94, 1.98, 27.36], [-3.92, 2.03, 28.56], [2.11, 7.61, 30.33], [0.79, 8.99, 31.43], [-2.09, 7.57, 44.92], [-1.1, 9.55, 45.16], [-4.08, 8.55, 42.71], [-2.09, 7.56, 42.74], [-2.09, 7.57, 40.41], [-3.09, 5.58, 40.41], [-4.08, 8.56, 38.1], [-2.09, 7.57, 38.1], [-2.1, 7.56, 35.81], [-4.08, 8.55, 35.69], [-4.07, 8.53, 33.45], [-2.09, 7.55, 33.56], [-4.08, 3.6, 44.92], [-3.08, 5.58, 45.16], [-6.06, 4.59, 42.71], [-4.08, 3.6, 42.74], [-4.08, 3.6, 40.41], [-1.1, 9.55, 40.41], [-6.06, 4.59, 38.1], [-4.08, 3.6, 38.1], [-4.08, 3.61, 35.81], [-6.06, 4.59, 35.66], [-6.05, 4.57, 33.32], [-4.09, 3.6, 33.54], [-1.1, 4.59, 44.92], [-0.11, 6.58, 45.16], [-3.09, 5.58, 42.71], [-1.1, 4.59, 42.74], [-1.1, 4.59, 40.41], [-2.09, 2.61, 40.41], [-3.09, 5.58, 38.1], [-1.1, 4.59, 38.1], [-1.1, 4.58, 35.8], [-3.08, 5.58, 35.65], [-3.07, 5.55, 33.32], [-1.09, 4.6, 33.52], [1.87, 5.58, 44.92], [2.86, 7.57, 45.16], [-0.11, 6.57, 42.71], [1.87, 5.58, 42.74], [1.87, 5.58, 40.41], [0.88, 3.6, 40.41], [-0.11, 6.57, 38.1], [1.87, 5.58, 38.1], [1.88, 5.59, 35.79], [-0.11, 6.58, 35.67], [-0.13, 6.57, 33.49], [1.85, 5.6, 33.5], [0.88, 8.56, 44.92], [-2.09, 2.61, 45.16], [-1.11, 9.55, 42.71], [0.88, 8.56, 42.74], [0.88, 8.56, 40.41], [-0.11, 6.57, 40.41], [-1.1, 9.55, 38.1], [0.88, 8.56, 38.1], [0.91, 8.57, 35.8], [-1.1, 9.54, 35.68], [-1.09, 9.54, 33.44], [0.9, 8.56, 33.46], [-0.11, 1.62, 44.92], [0.88, 3.6, 45.16], [-2.1, 2.61, 42.71], [-0.11, 1.62, 42.74], [-0.11, 1.62, 40.41], [2.86, 7.57, 40.41], [-2.09, 2.61, 38.1], [-0.11, 1.62, 38.1], [-0.11, 1.61, 35.79], [-2.09, 2.61, 35.67], [-2.08, 2.66, 33.34], [-0.11, 1.61, 33.44], [-5.07, 6.57, 44.92], [-4.08, 8.56, 45.16], [0.88, 3.6, 42.71], [-5.07, 6.57, 42.74], [-5.07, 6.57, 40.41], [-6.06, 4.59, 40.41], [0.88, 3.6, 38.1], [-5.07, 6.57, 38.1], [-5.09, 6.56, 35.81], [0.88, 3.6, 35.64], [0.87, 3.61, 33.32], [-5.11, 6.55, 33.53], [-3.09, 10.54, 44.92], [-6.06, 4.59, 45.16], [2.86, 7.56, 42.71], [-3.09, 10.54, 42.74], [-3.09, 10.54, 40.41], [-4.08, 8.56, 40.41], [2.86, 7.57, 38.1], [-3.09, 10.54, 38.1], [-3.09, 10.55, 35.81], [2.86, 7.56, 35.59], [2.87, 7.55, 33.18], [-3.05, 10.54, 33.56]], "largest_force_eV_per_A": 0.02}, "notes_on_the_results": {"warnings": ["LaCuOS's bare levels, and so the dipole, are those of its partly filled plane, and may be far from a real surface's. So may the line-up, where the crystals hardly bond.", "The joined cell has rearranged, moving an atom of Cu in LaCuOS by 1.6 Å, and another search could end elsewhere.", "The crystals have begun to react or mix, and the values include that. These atoms have lost at least half of their shortest bonds to their own crystal, and are bonded to the other: 1 Cu of LaCuOS (from S to Zr).", "Alone, the slab of LaCuOS has rearranged, moving an atom of Cu by 3.0 Å. Its bare levels are that slab's, and the work is measured against it."]}, "run_times": ["structure search with the learned potential PET-MAD and D3 (216 atoms): 632 s on 16 vCPUs (AMD EPYC).", "r²SCAN+rVV10 potentials and edges of a bulk crystal in our DFT code (8 atoms): 4 s on 16 vCPUs (AMD EPYC).", "HSE06 band edges of a bulk crystal in our DFT code (8 atoms): 9 s on 16 vCPUs (AMD EPYC).", "r²SCAN+rVV10 relaxation of a slab in our DFT code, 3 runs (96 to 216 atoms): 337 to 1,295 s each on 16 vCPUs (Intel Xeon).", "r²SCAN+rVV10 single point of a slab in our DFT code (216 atoms): 545 s on 60 vCPUs (Intel Xeon).", "r²SCAN+rVV10 single point of a slab in our DFT code, 2 runs (96 to 120 atoms): 107 to 318 s each on 16 vCPUs (Intel Xeon)."]}